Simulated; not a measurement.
{"series": "Ordered monolayers: R–NH₂ → RNH₂*; bare tetragonal SrTiO₃(001), SrO-ended; 4.95 molecules per nm²", "what_changes": "the tail", "about": "These values are gathered from the members' own records, and the series may have further members that aren't given here. A pair of members is compared in the methods that have both. The methods disagree on it if two put it in opposite orders, each by more than any stated margin, and it's otherwise too close to tell if one is within that margin. Signs are counted likewise. A percentage is null where the mean size is within the margin. Agreement between methods doesn't show that they're right.", "quantities": [{"quantity": "the energy of the equation, per molecule, in eV", "methods_and_checks": ["Plane-wave PAW DFT in VASP 6.6.1, at 0 K with no vibrations. rev-vdW-DF2 relaxed the structures, and r²SCAN+rVV10, optB88-vdW and BEEF-vdW are single points on those. This slab is thin: with four more planes, one layer's change of work function grew by 0.29 eV (12%), and the energy moved by at most 0.05 eV (4%). These calculations missed our marks against measured monolayers, as their changes of work function are off by 69 to 87%, mostly too negative, and their energies are unchecked. A second, harder search of 55 random layers found a packing over 0.1 eV lower for 3 of them, by up to 0.3 eV (16%). It moved their changes of work function, which depend strongly on the packing, by about 0.14 eV (12%) on average, and by up to 1.6 eV."], "members": [{"member": "R = butyl", "rev-vdW-DF2": -1.0, "r²SCAN+rVV10": -1.07, "optB88-vdW": -1.2, "BEEF-vdW": -0.78}, {"member": "R = phenyl", "note": "Protons moved as it relaxed. In each cell the molecules have given 1 to the face, where by the equation they give none. The values are of the relaxed structure.", "rev-vdW-DF2": -0.99, "r²SCAN+rVV10": -1.12, "optB88-vdW": -1.21, "BEEF-vdW": -0.67}, {"member": "R = octyl", "rev-vdW-DF2": -1.32, "r²SCAN+rVV10": -1.39, "optB88-vdW": -1.66, "BEEF-vdW": -1.02}, {"member": "R = dodecyl", "rev-vdW-DF2": -1.67, "r²SCAN+rVV10": -1.74, "optB88-vdW": -2.15, "BEEF-vdW": -1.25}, {"member": "R = octadecyl", "rev-vdW-DF2": -2.2, "r²SCAN+rVV10": -2.28, "optB88-vdW": -2.89, "BEEF-vdW": -1.64}], "agreement": {"margin": 0.1, "all methods": {"on_each_member's_sign": {"agree": 5, "disagree": 0}, "on_each_pair's_order": {"agree": 9, "disagree": 0, "too_close_to_tell": 1}}, "r²SCAN+rVV10 against rev-vdW-DF2": {"on_each_member's_sign": {"agree": 5, "disagree": 0}, "on_each_pair's_order": {"agree": 9, "disagree": 0, "too_close_to_tell": 1}, "mean_difference": -0.084, "mean_absolute_difference_as_percent_of_the_mean_size": 5.8, "mean_absolute_difference_in_changes_between_members_as_percent_of_their_mean_size": 4.2}, "optB88-vdW against rev-vdW-DF2": {"on_each_member's_sign": {"agree": 5, "disagree": 0}, "on_each_pair's_order": {"agree": 9, "disagree": 0, "too_close_to_tell": 1}, "mean_difference": -0.386, "mean_absolute_difference_as_percent_of_the_mean_size": 26.9, "mean_absolute_difference_in_changes_between_members_as_percent_of_their_mean_size": 40.1}, "BEEF-vdW against rev-vdW-DF2": {"on_each_member's_sign": {"agree": 5, "disagree": 0}, "on_each_pair's_order": {"agree": 9, "disagree": 0, "too_close_to_tell": 1}, "mean_difference": 0.364, "mean_absolute_difference_as_percent_of_the_mean_size": 25.3, "mean_absolute_difference_in_changes_between_members_as_percent_of_their_mean_size": 25.9}}}, {"quantity": "the change of work function, in eV", "methods_and_checks": ["Plane-wave PAW DFT in VASP 6.6.1, at 0 K with no vibrations. rev-vdW-DF2 relaxed the structures, and r²SCAN+rVV10, optB88-vdW and BEEF-vdW are single points on those. This slab is thin: with four more planes, one layer's change of work function grew by 0.29 eV (12%), and the energy moved by at most 0.05 eV (4%). These calculations missed our marks against measured monolayers, as their changes of work function are off by 69 to 87%, mostly too negative, and their energies are unchecked. A second, harder search of 55 random layers found a packing over 0.1 eV lower for 3 of them, by up to 0.3 eV (16%). It moved their changes of work function, which depend strongly on the packing, by about 0.14 eV (12%) on average, and by up to 1.6 eV."], "members": [{"member": "R = butyl", "rev-vdW-DF2": -0.31, "r²SCAN+rVV10": -0.23, "optB88-vdW": -0.31, "BEEF-vdW": -0.31}, {"member": "R = phenyl", "note": "Protons moved as it relaxed. In each cell the molecules have given 1 to the face, where by the equation they give none. The values are of the relaxed structure.", "rev-vdW-DF2": 1.6, "r²SCAN+rVV10": 1.74, "optB88-vdW": 1.61, "BEEF-vdW": 1.67}, {"member": "R = octyl", "rev-vdW-DF2": -0.54, "r²SCAN+rVV10": -0.46, "optB88-vdW": -0.53, "BEEF-vdW": -0.55}, {"member": "R = dodecyl", "rev-vdW-DF2": -0.56, "r²SCAN+rVV10": -0.49, "optB88-vdW": -0.56, "BEEF-vdW": -0.58}, {"member": "R = octadecyl", "rev-vdW-DF2": -0.53, "r²SCAN+rVV10": -0.45, "optB88-vdW": -0.52, "BEEF-vdW": -0.54}], "agreement": {"margin": 0.3, "all methods": {"on_each_member's_sign": {"agree": 4, "disagree": 0, "too_close_to_tell": 1}, "on_each_pair's_order": {"agree": 4, "disagree": 0, "too_close_to_tell": 6}}, "r²SCAN+rVV10 against rev-vdW-DF2": {"on_each_member's_sign": {"agree": 4, "disagree": 0, "too_close_to_tell": 1}, "on_each_pair's_order": {"agree": 4, "disagree": 0, "too_close_to_tell": 6}, "mean_difference": 0.09, "mean_absolute_difference_as_percent_of_the_mean_size": 12.7, "mean_absolute_difference_in_changes_between_members_as_percent_of_their_mean_size": 3.1}, "optB88-vdW against rev-vdW-DF2": {"on_each_member's_sign": {"agree": 5, "disagree": 0}, "on_each_pair's_order": {"agree": 4, "disagree": 0, "too_close_to_tell": 6}, "mean_difference": 0.006, "mean_absolute_difference_as_percent_of_the_mean_size": 0.8, "mean_absolute_difference_in_changes_between_members_as_percent_of_their_mean_size": 0.7}, "BEEF-vdW against rev-vdW-DF2": {"on_each_member's_sign": {"agree": 5, "disagree": 0}, "on_each_pair's_order": {"agree": 4, "disagree": 0, "too_close_to_tell": 6}, "mean_difference": 0.006, "mean_absolute_difference_as_percent_of_the_mean_size": 3.1, "mean_absolute_difference_in_changes_between_members_as_percent_of_their_mean_size": 4.2}}}]}